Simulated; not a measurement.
{"property": "local vibrational modes of a defect", "host": "4H-SiC", "formula": "SiC", "defect": "vanadium (V, which isn't a vacancy) on a site of Si paired with an interstitial H", "symbol": "V_Si–H_i", "charge": "0", "space_group_of_the_host": "P6_3mc", "series": ["Local modes of an interstitial H paired with another defect, in 4H-SiC", "Local modes of V_Si–H_i in 4H-SiC, by charge", "Local modes of V_Si–H_i(0) across hosts"], "method": "Every value is calculated by DFT, and not measured, in the plane-wave PAW program VASP 6.6.1, and is in the meta-GGA r²SCAN unless it's under another method's name. The cell has 96 sites, on the lattice of r²SCAN in our DFT code, with one mean-value k-point, a cutoff of 500 eV and the PAW files C_GW_new, H_GW, Si and V_sv_GW. Each run began with a rough one in PBEsol. The form and spin that it starts from were the lowest at this charge in HSE06, in a search of many sites, shapes and spins in our DFT code, on an earlier build, in which this charge is stable for some Fermi levels. That leaves out states whose carrier spreads into the host's bands. Such a search misses a lower form in about 4% of cases. r²SCAN relaxed that start, and moved the light atom (H#1) by ±0.02 Å along three axes. The other force constants began as the perfect supercell's in r²SCAN, with guessed springs for new bonds. Those that a local mode needs were then calculated, by further moves along it, until at least 95% of it lay along calculated moves. That analysis is by our own code. To compare methods, the screened hybrid HSE06 and the GGAs PBEsol and RPBE were each set to relax the defect in that cell, and to move it there along the highest of those modes, up to three (only the highest of a degenerate set), allowing for a small change in their shape. All keep that one lattice. Each method's own would change its values. A stretch's anharmonic levels solve Schrödinger's equation on r²SCAN's curve along that mode alone. That leaves out its coupling to bends, rotation and the neighbours' own motion, which matters most for H between two atoms or in a strong hydrogen bond. There is no dispersion term, spin–orbit coupling, temperature or zero-point expansion of the lattice.", "lab_check": "For modes of H, r²SCAN passed a check against 43 measured lines, mostly stretches, in Si, Ge, III–V and II–VI compounds and oxides. Taking the anharmonic fundamental where one is given, it was 3.3% off on average and 12% at worst, and its changes between defects in one host were 15% off, with the right sign in all 61 that were over 3%. Ten of those stretches have only a harmonic value, which was 5% too high on average. With the same anharmonic shifts, HSE06 was about 4% off (mostly too high), PBEsol 6% (mostly too low) and RPBE 3%. Over both H and heavier atoms, 45 isotope shifts were 4.6% off. Most of the measured lines were read in abstracts, reviews and tables, and no mode in a gap of the host's bands was among them.", "known_error": "In 95 defects in oxides, nitrides and other crystals with wide gaps, a cell of about twice this size changed local modes by 0.5% on average and 2.6% at most, but for one that relaxed otherwise. A 2×2×2 k-mesh changed those of about 120 defects by 0.2% on average and 3% at most. Harder PAW files at 950 eV changed 115 defects' modes by 0.5% on average and 7% at most. Moving every atom changed three defects' by at most 0.2%. A mode near a band's edge can count as local in one cell and not in another, and one can be missed if it's weakly localised, above all in a gap, or if it lies mostly on a displaced neighbour. Under 1,000 cm⁻¹ HSE06's values, which come from its forces, are now and then rough. ", "definitions": "A local mode here lies outside the perfect crystal's phonon bands (over 1% above their top, or in a gap and 2.5% clear of them), and has at least 30% of its kinetic energy on the light atoms and their neighbours. The defect's other atoms may have modes of their own, which are given apart, and only where they were calculated and lie over 2% above the bands. The point group is that of the atoms within about 3 Å of the defect, to 0.05 Å. Modes that it makes degenerate are given as one, at their mean, since the cell's shape and its k-points can split them, and can lower the point group too. Wavenumbers are harmonic unless they're called anharmonic, and are for each element's commonest isotope. Whether a mode shows in infrared absorption or Raman scattering isn't calculated. A light atom's force constants and own wavenumbers are with every other atom held, along its three principal axes, and aren't lines of a spectrum. Its quartiles are those of the wavenumbers among which its kinetic energy along that axis is shared once all atoms move. Inside the host's bands these are rough, since they rest mostly on the perfect crystal's force constants, and are no sharp lines. A small v is a vacancy.", "notes": ["In the run with a net spin of 0 μB the energy stopped changing before the density was self-consistent, so that energy is rough."], "structure_in_r²SCAN": {"shape": "One H lies between the sites, with 1 C at 1.11 Å. One V lies 0.57 Å from a 4-fold site of Si, with 1 H at 1.74 Å and 5 C at 1.97 to 2.57 Å. Those two atoms are 1.74 Å apart.", "point_group": "Cs", "atoms_Å": {"H#1": "0.000 0.000 0.000", "C#2": "-0.490 -0.286 0.954", "V#3": "-0.574 -0.332 -1.611", "Si#4": "1.046 -1.219 1.521"}, "largest_force_left_eV/Å": 0.004}, "electrons_in_r²SCAN": {"net_spin_μB": 2, "moments_in_the_atoms'_spheres_μB": {"V#3": 1.54}, "least_gap_within_one_spin_at_the_k_point_eV": 1.52, "energies_of_other_net_spins_above_it_unrelaxed_eV": {"0 μB, with every electron paired (opposed spins weren't tried, and may lie lower)": 1.27, "4 μB": 2.65}}, "top_of_the_host's_phonon_bands_in_r²SCAN": "956 cm⁻¹, from the force constants of a perfect cell of 160 sites. Those lack the long-range field of the longest longitudinal optical waves, which may lie higher, or in a gap. Without that field a gap among the optical bands can also close, and a mode in it then isn't listed.", "local_modes": [{"r²SCAN_wavenumber_cm⁻¹": 2833, "degeneracy": 1, "lies": "196% above the host's phonon bands", "motion": "It mainly stretches C#2–H#1.", "shares_of_its_kinetic_energy": {"H#1": 0.94, "C#2": 0.07}, "moves_for_a_longest_of_1": {"H#1": "0.31 0.18 -0.93", "C#2": "-0.03 -0.02 0.07"}, "changes_of_bonds_with_those_moves": {"H#1–C#2": 1.06, "H#1–V#3": -0.73}, "direction_of_H#1's_move": "21° from the c axis", "isotopes_in_r²SCAN": [{"change": "D in place of H at H#1", "wavenumber_cm⁻¹": 2072, "shift_cm⁻¹": -761.2, "ratio_of_H's_to_D's": 1.367}, {"change": "¹³C in place of ¹²C at C#2", "wavenumber_cm⁻¹": 2826, "shift_cm⁻¹": -7.1}], "anharmonic_in_r²SCAN": {"fundamental_cm⁻¹": "not given, as the stretch pulls on the neighbours too hard for one coordinate to describe it, which makes its harmonic value rough too", "change_in_C#2–H#1_in_Å_and_energy_in_eV": ["-0.284 2.115", "-0.142 0.384", "0.000 0.000", "0.142 0.214", "0.284 0.651", "0.426 1.144", "0.568 1.649"]}, "by_method_cm⁻¹": {"r²SCAN": 2833, "HSE06": 2868, "PBEsol": 2548, "RPBE": 2661}, "methods'_range_as_%_of_their_mean": 11.7}, {"r²SCAN_wavenumber_cm⁻¹": 1324, "degeneracy": 1, "lies": "38% above the host's phonon bands", "motion": "H#1 moves across its bond to C#2: a bend, or wag.", "shares_of_its_kinetic_energy": {"H#1": 0.89, "C#2": 0.09}, "moves_for_a_longest_of_1": {"H#1": "0.78 0.46 0.43", "C#2": "-0.06 -0.04 0.06"}, "changes_of_bonds_with_those_moves": {"H#1–C#2": 0.18, "H#1–V#3": 0.75}, "direction_of_H#1's_move": "65° from the c axis", "isotopes_in_r²SCAN": [{"change": "D in place of H at H#1", "wavenumber_cm⁻¹": 1003, "shift_cm⁻¹": -321.6, "ratio_of_H's_to_D's": 1.321}, {"change": "¹³C in place of ¹²C at C#2", "wavenumber_cm⁻¹": 1320, "shift_cm⁻¹": -4.5}], "by_method_cm⁻¹": {"r²SCAN": 1324, "HSE06": 1348, "PBEsol": 1369, "RPBE": 1358}, "methods'_range_as_%_of_their_mean": 3.3}, {"r²SCAN_wavenumber_cm⁻¹": 646, "degeneracy": 1, "lies": "in the gap between the host's phonon bands, from 627 to 740 cm⁻¹", "shares_of_its_kinetic_energy": {"H#1": 0.35, "Si#4": 0.08}, "moves_for_a_longest_of_1": {"H#1": "0.48 -0.88 0.02", "Si#4": "0.00 0.02 -0.09"}, "direction_of_H#1's_move": "89° from the c axis", "isotopes_in_r²SCAN": [{"change": "D in place of H at H#1", "no_value": "It then mixes with other modes, or no longer counts as local."}], "by_method_cm⁻¹": {"r²SCAN": 646, "HSE06": 664, "PBEsol": 643, "RPBE": 637}, "methods'_range_as_%_of_their_mean": 4.2}], "light_atoms_in_r²SCAN": [{"atom": "H#1", "neighbours_Å": {"C#2": 1.11, "V#3": 1.743}, "angle_between_them_°": 127, "principal_axes": [{"axis": "-0.30 -0.17 0.94", "force_constant_eV/Å²": 27.9, "own_wavenumber_cm⁻¹": 2744, "quartiles_cm⁻¹": [2830, 2830, 2830]}, {"axis": "-0.81 -0.48 -0.34", "force_constant_eV/Å²": 5.91, "own_wavenumber_cm⁻¹": 1262, "quartiles_cm⁻¹": [1320, 1320, 1320]}, {"axis": "-0.51 0.86 0.00", "force_constant_eV/Å²": 1.2, "own_wavenumber_cm⁻¹": 569, "quartiles_cm⁻¹": [480, 620, 650]}], "harmonic_zero_point_energy_saved_by_D_meV": 81}], "bonds_by_method_Å": {"H#1–C#2": {"r²SCAN": 1.11, "HSE06": 1.11, "PBEsol": 1.141, "RPBE": 1.126}}, "host_crystal": {"primitive_cell_Å": ["3.0779 0.0000 0.0000", "-1.5390 2.6655 0.0000", "0.0000 0.0000 10.0772"], "supercell_matrices": {"96 sites": [[4, 2, 0], [-2, 2, 0], [1, 2, 1]]}}, "run_times": ["r²SCAN relaxation, force constants and local modes, in VASP, in the small cell (97 atoms): 3,558 s on 16 vCPUs (AMD EPYC).", "HSE06 relaxation and displacements, in VASP, in the small cell (97 atoms): 8,130 s on 32 vCPUs (Intel Xeon).", "PBEsol relaxation and displacements, in VASP, in the small cell (97 atoms): 1,120 s on 16 vCPUs (AMD EPYC).", "RPBE relaxation and displacements, in VASP, in the small cell (97 atoms): 628 s on 16 vCPUs (AMD EPYC).", "r²SCAN single point at another spin, in VASP, in the small cell, 2 runs (97 atoms): 173 to 275 s each on 16 vCPUs (AMD EPYC)."]}